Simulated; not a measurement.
{"reaction": "Co(CO)2(NO) + CH3CH2I → Co(C2H5)I(CO)2(NO)", "what": "Oxidative addition in the gas: the metal inserts into the C–I bond of CH3CH2I.", "about": "One reaction of two uncharged molecules in the gas. The first is a precursor for atomic layer or chemical vapour deposition, a fragment of one or the product of its earlier exchanges, and the other a co-reactant, etchant, by-product or radical that it may meet. Such reactions run where doses overlap, and are only analogues of those on a surface. The reaction was listed by rule, so the same pair may react faster in another way, and its molecules may never have been made. Each is taken as a monomer, though some, such as BH3 and many of Al's, dimerise. Formulas show which atoms are joined, and no multiple bonds.", "method": {"program": "PySCF 2.15.1, in Gaussian basis sets with density fitting. Elements beyond Kr have scalar-relativistic core potentials, and lighter ones no relativity.", "search": "The learned potential OrbMol-v2 searched each molecule's shapes, conformers and spins. It sought the path from random guesses with the bonds half made, and by drawing the free molecules together, and followed each saddle down on both sides. Isomers of one complex are taken to interconvert freely.", "structures": "The lowest few forms of each molecule and the lowest path's saddles were relaxed in ωB97X-D3(BJ), in def2-TZVP with def2-SVP on C and H. So were that path's intermediates, and the reactants' complex and the deepest one where the potential binds them by over 34 kJ/mol, in one whole spin. That functional also gave the harmonic vibrations (by finite differences), the dipoles, the Mayer bond orders and the Hirshfeld charges, whose free atoms are spherical, spin-restricted Hartree–Fock ones.", "energies": "Single points on those structures in def2-TZVPD, with no counterpoise correction. ωB97M-V is the main method, and each molecule has the spin that is lowest in it. Open shells are unrestricted, and so is a singlet saddle, pair's complex or molecule with a partly filled d shell, where ωB97X-D3(BJ) finds that lower. Those states were tested for stability only in that functional, from which the others start. The d⁰ molecules of Cr, Ru and Os were tested too, unless a doubt says otherwise, but are taken as open shells only where all four functionals prefer that by 8 kJ/mol or more, since exact exchange favours it. Other singlet molecules are restricted and untested. r²SCAN has no exact exchange, and usually puts barriers too low. Spin–orbit coupling is left out, but for the levels of free O, OH and halogen atoms, which are from separate first-order PBE0 runs in our DFT code.", "thermal_terms": "Ideal gases at 1 bar, of rigid rotors with unscaled harmonic vibrations, each in one conformer. The entropy of modes under about 100 cm⁻¹ is damped by Grimme's formula. All the methods share these terms.", "rates": "Transition-state theory from the free reactants over each saddle, with Eckart's tunnelling. That is in series with their meeting, as hard spheres 5 Å across, and with the products' parting, by detailed balance with such a meeting (or for a single product, with its falling apart at kT/h). They're forward rates, in the limit of high pressure, with any complex in a steady state. An error of 10 kJ/mol changes one eightfold at 300 °C. The shared entropies' error can be tenfold too, and isn't in the spread."}, "known_errors": ["Against measurements on small molecules, ωB97M-V missed three of our five marks. Its reaction enthalpies are off by 7 kJ/mol on average (8%) in 27 cases with no transition metal, which passed, and by 20 (24%) in 14 with one, which missed. Its 16 rates of abstraction are off threefold on average, which passed. Its 12 other rates are off twentyfold, and their changes between like cases by 106%, which missed. The worst are its only two of transition metals: Ti(NMe2)4 with NH3 is ten million times too slow, for no known reason, and Fe(CO)4 with H2, which changes spin, 20,000 times too fast. Its 20 activation energies are off by 7 kJ/mol (42%), which missed. In that order CCSD(T), which lacks that Ti case, is off by 6%, 16%, elevenfold, eightfold and 21%. Four more cases have no calculated rate. Nearly all the rates are of silanes and germanes, and none is of Mo, W, Ru, Rh or Ir, nor of an exchange between centres, a silylation, an addition to an oxo or a transfer of O.", "In 47 random cases with a rate, most of them small, a separate search from other random starts gave one over ten times higher in 1 (2%), by 300,000 times, and over ten times lower in 2.", "DFT refines only the potential's lowest saddle for a stage, unless that fails. "], "molecules": {"Co(CO)2(NO)": {"spin": "singlet", "charges_e": ["Co +0.10"], "dipole_D": 2.13, "symmetry_number": 1}, "CH3CH2I": {"spin": "singlet", "reacting_bonds": ["C–I 2.13 Å, order 1.03"], "charges_e": ["C -0.08"], "dipole_D": 1.91, "symmetry_number": 1}, "Co(C2H5)I(CO)2(NO)": {"spin": "singlet", "other_spins_over_it_kJ_mol": {"triplet": {"ωB97M-V": 26.4, "PW6B95-D3(BJ)": 33.1, "PBE0-D3(BJ)": 39.2, "r²SCAN-D4": 86.4}}, "reacting_bonds": ["Co–C 2.01 Å, order 0.92", "Co–I 2.56 Å, order 0.86"], "charges_e": ["Co +0.03"], "dipole_D": 4.24, "symmetry_number": 1}}, "the_parted_bond_in_the_product": "C–I 4.57 Å, order 0.05", "reaction_enthalpy_at_298_K_kJ_mol": {"ωB97M-V": -46.3, "PW6B95-D3(BJ)": -44.4, "PBE0-D3(BJ)": -46.2, "r²SCAN-D4": -80.0, "range": "35.6 kJ/mol, 66% of their mean size", "signs": "agree"}, "of_which_zero_point_kJ_mol": 5.2, "reaction_entropy_at_298_K_J_mol_K": -176.2, "ωB97M-V_reaction_free_energy_at_1_bar_kJ_mol": {"100 °C": 20.2, "200 °C": 38.9, "300 °C": 57.4, "400 °C": 75.9}, "paths": [{"whole_spin": "singlet", "tries": 128, "path": "The lowest found. A lower one may exist.", "stages": [{"saddle_between": "the reactants' complex and the product, by descents in DFT", "imaginary_mode_cm-1": "613i", "enthalpy_over_the_free_reactants_at_298_K_kJ_mol": {"ωB97M-V": 72.1, "PW6B95-D3(BJ)": 56.4, "PBE0-D3(BJ)": 55.6, "r²SCAN-D4": 29.1, "range": "43.0 kJ/mol, 81% of their mean size", "signs": "agree"}, "of_which_zero_point_kJ_mol": -1.7, "entropy_at_298_K_J_mol_K": -172.8, "parting": ["C–I 2.55 Å, order 0.56"], "forming": ["Co–C 2.43 Å, order 0.36", "Co–I 2.59 Å, order 0.60"], "charge_on_the_first_reactants_atoms_e": -0.05, "spin_on_them": -0.2, "structure_Å": "Co 0.00 0.00 0.00; C -0.22 0.93 -1.60; O -0.38 1.53 -2.55; C 0.88 1.38 0.96; O 1.41 2.17 1.56; N -1.37 -0.46 0.94; O -2.34 -0.50 1.60; C 0.72 -2.10 -2.71; H 1.68 -2.64 -2.70; H 0.89 -1.10 -3.14; H 0.02 -2.63 -3.37; C 0.11 -2.03 -1.33; H 0.12 -2.97 -0.78; H -0.91 -1.62 -1.34; I 2.17 -1.41 0.03"}], "lowest_complexes_found": [{"what": "the reactants' complex", "enthalpy_over_the_free_reactants_at_298_K_kJ_mol": {"ωB97M-V": -65.4, "PW6B95-D3(BJ)": -65.9, "PBE0-D3(BJ)": -71.2, "r²SCAN-D4": -82.4, "range": "17.0 kJ/mol, 24% of their mean size", "signs": "agree"}, "entropy_at_298_K_J_mol_K": -164.7, "parting": ["C–I 2.13 Å, order 1.01"], "forming": ["Co–C 3.53 Å, order 0.00", "Co–I 2.62 Å, order 0.47"], "charge_on_the_first_reactants_atoms_e": -0.24, "spin_on_them": 0.01}]}], "rates": {"°C": [100, 200, 300, 400], "log10_rate_constant_cm3_per_molecule_and_s": {"ωB97M-V": [-25.5, -23.3, -21.9, -20.8], "PW6B95-D3(BJ)": [-23.3, -21.6, -20.5, -19.6], "PBE0-D3(BJ)": [-23.2, -21.5, -20.4, -19.5], "r²SCAN-D4": [-19.5, -18.6, -18.0, -17.5], "range": [6.0, 4.7, 3.9, 3.3]}, "ωB97M-V_log10_chance_per_collision": [-15.9, -13.8, -12.4, -11.4], "ωB97M-V_limited_at_300_°C_by": "a saddle", "ωB97M-V_tunnelling_factor_at_the_highest_saddle": [1.3, 1.2, 1.1, 1.1]}, "doubts": ["A single product has to lose its energy in collisions, so at a reactor's low pressure the rate can be far lower, or the product may fall apart in another way.", "Only side-on paths were sought, and none by attack on the carbon's back or by radicals.", "Some of these results are doubtful; see the notes after them."], "notes_on_the_results": {"doubts": ["Co(CO)2(NO) mixes spins (⟨S²⟩ is 1.15 in ωB97M-V, for 0), so one determinant describes it poorly, and nothing was projected out.", "Co(C2H5)I(CO)2(NO) mixes spins (⟨S²⟩ is 0.49 in ωB97M-V, for 0), so one determinant describes it poorly, and nothing was projected out.", "The singlet saddle mixes spins (⟨S²⟩ is 1.15 in ωB97M-V, for 0), so one determinant describes it poorly, and nothing was projected out.", "A complex mixes spins (⟨S²⟩ is 1.08 in ωB97M-V, for 0), so one determinant describes it poorly, and nothing was projected out.", "The product's values are for its lowest isomer, whose new ligands are 178° apart. The path may end in a higher isomer that has them side by side, and no way between the two was sought."]}, "run_times": ["search over shapes, conformers and spins, with the learned potential OrbMol-v2, 3 runs (7 to 15 atoms): 19 to 92 s each on 4 vCPUs (AMD EPYC).", "ωB97X-D3(BJ) relaxations and vibrations, and single points in four functionals, in PySCF, 2 runs (7 to 15 atoms): 917 to 9,159 s each on 16 vCPUs (AMD EPYC, Intel Xeon).", "ωB97X-D3(BJ) relaxations and vibrations, and single points in four functionals, in PySCF (8 atoms): 100 s on 4 vCPUs (AMD EPYC).", "search for a reaction's path, with the learned potential OrbMol-v2, 2 runs (15 atoms): 376 to 422 s each on 16 vCPUs (AMD EPYC).", "ωB97X-D3(BJ) saddle search and vibrations, and single points in four functionals, in PySCF (15 atoms): 8,692 s on 16 vCPUs (AMD EPYC).", "ωB97X-D3(BJ) relaxation of a complex, its vibrations, and single points in four functionals, in PySCF (15 atoms): 3,860 s on 16 vCPUs (AMD EPYC)."]}